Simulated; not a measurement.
{"formula": "Sr3GaRhO6", "space_group": "R-3c", "property": "orbital make-up of the electronic states", "method": {"name": "r²SCAN, with Löwdin's projections of the states", "program": "our DFT code", "known_error": "In our tests on 61 crystals, our DFT code and VASP agreed within 0.05 eV on a centre and 1 point on a share nine times in ten, but another choice of orbitals often changes a share by 10 to 60% of itself, and typically moves a centre by 0.1 eV, or by 0.3 for an early metal's d and 0.7 for a metal's p."}, "notes": ["Our DFT code projects the states on free atoms' orbitals, made orthogonal by Löwdin's method, and our own script averages over energy, so counts and shares are approximate.", "A shell's centre is the mean energy of the middle 80% of its filled states, over all its element's atoms, and its marks are the means around their 10% and 90% points. Its count includes its share of the bonds, so a formally empty shell has one too.", "What a shell has below the lowest energy that is counted, as in the 2s bands of N, O and F, is left out, so its count can be short.", "Energies are from the valence-band top, and states are counted down to −12 eV, or −17 for Ga 4s. A shell may have gaps between its marks, so its centre is a mean and needn't be a level. Weight in a distant band can pull a mark far out, and the centre too.", "The shares of the highest filled and the lowest empty state are means over any states that are degenerate with them. Those within 0.3 eV can differ, since a flatter band nearby can outweigh that state.", "The rest of the states lies in shells that aren't named, such as most elements' outer s, or in no orbital, as between the atoms. At the lowest empty state it is so large that the named shells are a poor description. Most metals' empty p shells aren't projected on, so their neighbours' counts and shares take in part of that weight.", "The empty d shell of Sr is projected on for the shares, and not for the counts.", "The d shell of Sr is wide enough to take in part of the neighbours' states, so its weight in the filled states can be too high.", "The remaining notes are on the crystal's structure and ground state.", "In our tests on compounds of Rh, Ir, Pd, Pt or Au with oxygen or a halogen, the gap in r²SCAN was typically 30 to 50% narrower than HSE06's, which may itself be too wide."], "values": {"filled_shells": {"Ga 4s": {"electrons_per_atom": 0.6, "centre_eV": -6.21, "lower_mark_eV": -7.1, "upper_mark_eV": -1.6}, "Ga 4p": {"electrons_per_atom": 0.8, "centre_eV": -4.18, "lower_mark_eV": -5.3, "upper_mark_eV": -1.0}, "Rh 4d": {"electrons_per_atom": 7.3, "centre_eV": -2.3, "lower_mark_eV": -5.2, "upper_mark_eV": -0.2}, "O 2p": {"electrons_per_atom": 5.1, "centre_eV": -3.14, "lower_mark_eV": -5.2, "upper_mark_eV": -1.4}}, "shares_within_0.3_eV_of_the_valence_band_top_percent": {"Rh 4d": 62, "O 2p": 34, "Sr 4d": 2, "Ga 4p": 1, "the rest": 2}, "shares_within_0.3_eV_of_the_conduction_band_bottom_percent": {"Rh 4d": 52, "O 2p": 30, "Sr 4d": 5, "Ga 4s": 1, "the rest": 11}, "shares_of_the_highest_filled_state_percent": {"Rh 4d": 59, "O 2p": 39, "Sr 4d": 1, "the rest": 1}, "shares_of_the_lowest_empty_state_percent": {"Ga 4s": 18, "Sr 4d": 12, "O 2p": 11, "Rh 4d": 2, "the rest": 58}}, "structure": {"cell": {"a": 9.548, "c": 11.073}, "sites": [["Sr", "18e", 0.3707, 0, 0.25], ["Ga", "6a", 0, 0, 0.25], ["Rh", "6b", 0, 0, 0], ["O", "36f", 0.0196, 0.1681, 0.3765]], "relaxed_in": "r²SCAN", "starting_structure": "a guess, made by putting other elements into another crystal's structure, and relaxing or resizing it with learned potentials"}, "ground_state": {"method": "r²SCAN", "program": "our DFT code", "energy_above_hull_meV_per_atom": 0, "magnetic_order": "none"}, "run_times": {"this_property": ["Our DFT code, r²SCAN single point with density of states, 2 runs (22 atoms, 4×4×4 k-mesh, 9×9×9 k-mesh for the density of states): 29 to 32 s each on 16 vCPUs (AMD EPYC).", "Of these, the runs added for the analysis of the shells (methods run: r²SCAN) used 7.7 vCPU-minutes.", "Of these, the runs added for the analysis of the band edges (methods run: r²SCAN) used 8.5 vCPU-minutes.", "A calculation may also rest on runs that weren't added for it."]}}